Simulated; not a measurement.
{"formula": "Ba5BiP2", "space_group": "I4/mcm", "property": "orbital make-up of the electronic states", "method": {"name": "r²SCAN+rVV10, with Löwdin's projections of the states", "program": "our DFT code", "known_error": "In our tests on 61 crystals, our DFT code and VASP agreed within 0.05 eV on a centre and 1 point on a share nine times in ten, but another choice of orbitals often changes a share by 10 to 60% of itself, and typically moves a centre by 0.1 eV, or by 0.3 for an early metal's d and 0.7 for a metal's p."}, "notes": ["Our DFT code projects the states on free atoms' orbitals, made orthogonal by Löwdin's method, and our own script averages over energy, so counts and shares are approximate.", "A shell's centre is the mean energy of the middle 80% of its filled states, over all its element's atoms, and its marks are the means around their 10% and 90% points. Its count includes its share of the bonds, so a formally empty shell has one too.", "Energies are from the Fermi level, and states are counted down to −17 eV. A shell may have gaps between its marks, so its centre is a mean and needn't be a level. Weight in a distant band can pull a mark far out, and the centre too.", "Densities of states are of both spins, and are converged to about 5%, except beside narrow peaks and in dips. Those at the Fermi level are averaged over about 0.1 eV, so beside a steep edge they take in its tail.", "The rest of the states lies in shells that aren't named, such as most elements' outer s, or in no orbital, as between the atoms. Most metals' empty p shells aren't projected on, so their neighbours' counts and shares take in part of that weight.", "The empty d shell of Ba is projected on for the shares, and not for the counts.", "The d shell of Ba is wide enough to take in part of the neighbours' states, so its weight at the Fermi level can be too high.", "These states are calculated without spin–orbit coupling, which would split Ba 5p and Bi 6p."], "caution": "The crystal's structure or ground state is in some doubt; see the notes after the results.", "structure": {"cell": {"a": 8.902, "c": 15.401}, "sites": [["Ba", "4c", 0, 0, 0], ["Ba", "16l", 0.1506, 0.6506, 0.1313], ["Bi", "4a", 0, 0, 0.25], ["P", "8h", 0.3428, 0.8428, 0]], "relaxed_in": "r²SCAN+rVV10", "starting_structure": "a guess, made by putting other elements into another crystal's structure, and relaxing or resizing it with learned potentials"}, "values": {"filled_shells": {"Ba 5p": {"electrons_per_atom": 6.0, "centre_eV": -14.4, "lower_mark_eV": -14.9, "upper_mark_eV": -14.1}, "Bi 6s": {"electrons_per_atom": 1.8, "centre_eV": -10.43, "lower_mark_eV": -10.5, "upper_mark_eV": -10.4}, "Bi 6p": {"electrons_per_atom": 4.9, "centre_eV": -1.92, "lower_mark_eV": -2.7, "upper_mark_eV": -1.5}, "P 3p": {"electrons_per_atom": 5.0, "centre_eV": -2.16, "lower_mark_eV": -2.9, "upper_mark_eV": -1.5}}, "states_at_the_fermi_level_per_eV_per_atom": 0.085, "mean_states_per_eV_per_atom_in_ranges_from_the_fermi_level": {"−1.5 to 0 eV": 0.18, "−0.3 to 0 eV": 0.2, "0 to 0.3 eV": 0.14, "0 to 1.5 eV": 0.89}, "shares_at_the_fermi_level_percent": {"Ba 5d": 60, "P 3p": 15, "Bi 6p": 3, "the rest": 22}, "states_at_the_fermi_level_per_eV_per_atom_of_its_element": {"Ba 5d": 0.081, "Bi 6s": 0.001, "Bi 6p": 0.022, "P 3p": 0.05}}, "ground_state": {"method": "r²SCAN+rVV10", "program": "our DFT code", "energy_above_hull_meV_per_atom": 0, "magnetic_order": "ferromagnetic", "kind_of_order_is_decided_in_this_method": false}, "notes_on_the_results": {"notes": ["Within 1.5 eV of the Fermi level the density of states, per eV and atom and averaged over about 0.1 eV, is highest (1.54) at the lower end of that range. Unaveraged, it is under 0.002, as in a gap or a very light band, from about −1.26 to −0.76 eV.", "The remaining notes are on the crystal's structure and ground state.", "The magnetic order is undecided, since a rougher run with opposed spins, which are slight within the atomic spheres, ended near or below parallel spins and wasn't followed up. DFT often gives a metal weak moments that the real one lacks, so this one's may not be real.", "The ground state's bands, in r²SCAN+rVV10, touch or overlap only slightly, and that functional can close a real gap."]}, "run_times": {"this_property": ["Our DFT code, r²SCAN+rVV10 single point with density of states, 2 runs (16 atoms, 5×5×5 k-mesh, 9×9×9 k-mesh for the density of states, spin-polarised): 2.0 to 2.4 min each on 16 vCPUs (AMD EPYC).", "Of these, the runs added for the analysis of the shells (methods run: r²SCAN+rVV10) used 38 vCPU-minutes.", "Of these, the runs added for the analysis of the Fermi level (methods run: r²SCAN+rVV10) used 32 vCPU-minutes.", "A calculation may also rest on runs that weren't added for it."]}}